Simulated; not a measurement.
{"material": "P6/mmm NbB₂(10-11) on I4₁/amd BaCu₂O₂(101)", "family": "metals on semiconductors and insulators", "design": {"substrate": "BaCu2O2", "film": "NbB2", "fit": 1}, "method": "One abrupt interface between two stoichiometric slabs in vacuum, at 0 K, with the film strained to the substrate. Indices are on the axes of each space group's standard setting. Each crystal was relaxed beforehand in r²SCAN+rVV10 in VASP. The learned potential PET-MAD ranked its faces and endings, and with D3 chose the arrangement, and but for magnetic metals and some other magnets set the film's thinning and inner displacements and each slab's far face, which DFT holds as they are. r²SCAN+rVV10 in our DFT code (PAW, 480 eV, dipole correction) relaxed up to 6 Å on each side of the interface, and the same atoms of each slab alone, for up to three pairs of endings. The values are those of the pair with the highest work of separation less the cost of its two cuts, which is the potential's less what the bare slabs gain in DFT. Band edges are those of the unstrained bulk crystals in HSE06, plus any spin–orbit shift from r²SCAN in VASP, lined up by the atoms' potentials in each slab's middle, and followed to the interface along any field there.", "check_against_measurements": {"summary": "The barriers were compared with published measurements on 249 pairs, whatever face was measured and with a pair's two barriers related by its measured gap, and were 0.45 eV off for electrons and 0.53 for holes (root mean square), with the largest misses on wide gaps. Their differences between two substrates under one metal beat predicting none, though for electrons only narrowly without the gaps of over 5 eV, but those between two metals on one substrate didn't: they were 0.44 eV off against 0.38, though 70% of those measured at 0.2 eV or more had the right sign. The works were compared with those of 62 pairs, mostly from liquid drops on ceramics or glass and then raised by 28% (the median by which the solid metals' calculated surface energies exceed their liquids' measured surface tensions), and were 0.76 J/m² too high on average, most of all on nitrides, SiC and diamond, and their differences were worse than predicting none (1.04 against 0.54 J/m²). The dipole is unchecked. Where two metals' barriers were calculated to differ by 0.65 eV or more, the measured difference was typically a third of that, so a ranking of metals is the calculation's, and may not hold in real contacts. The 25 electron barriers that were calculated at 0.6 eV or less, with 1.5 eV or more for holes, were 0.5 eV too low on average. About a fifth of the library was added after this comparison: most of its magnets, ordered alloys and semimetals, every crystal of over 24 atoms, and those with Pr, Nd or a noble gas. Eleven electron barriers with those metals, seven of them Cr's, were then 0.77 eV off, or 0.43 without Cr on BN, which was 2.2 eV too low. Three more were stopped unfinished.", "properties": {"electron barrier": {"bar": "missed, with an error in a change of substrate of 0.63 eV, against a bar of 0.40 and 1.31 for predicting no change", "least_change_taken_as_resolved": "0.65 eV"}, "hole barrier": {"bar": "missed, with an error in a change of substrate of 0.80 eV, against a bar of 0.40 and 1.71 for predicting no change", "least_change_taken_as_resolved": "0.8 eV"}}, "failed": {"a barrier's change between two metals on one substrate": "an error of 0.44 eV, against a bar of 0.40 and 0.38 for predicting no change", "work of separation": "an error in a change of 1.04 J/m², against a bar of 0.45 and 0.54 for predicting no change"}}, "known_limit": "Against measurements of liquid metals on crystals with a gap, this method's works of separation did worse than predicting no change. They are those of ideal, clean faces, and can be many times the measured ones, above all on diamond, SiC and nitrides. Our DFT code often warns that a k-mesh, which is shifted off Γ, lacks the crystal's symmetry. For 107 bulk crystals with that warning, the HSE06 gaps were within 0.1 eV of VASP's. Its effect on the slabs is untested.", "warnings": ["Nothing tests how far the two crystals would react in time, or whether this interface could be grown. Other faces, endings or oxygen contents can give very different values."], "caution": "Some of these results are doubtful; see the notes after them.", "substrate": {"formula": "BaCu2O2", "space_group": "I4_1/amd", "lattice_lengths_A": [5.693, 5.693, 10.027], "face": "(101)", "cells_in_the_ending": 2, "outer_planes_before_relaxing": "Cu, Ba₂O₂ at 0.6 Å, O₂ at 1.9 Å, Cu₆ at 2.5 Å", "on_the_relaxed_bare_face": "each element's outermost atom lies at a depth of 0.0 Å for Ba, 0.1 Å for O and 0.6 Å for Cu", "hse06_gap_eV": 2.58, "r2scan_rvv10_gap_without_spin_orbit_coupling_eV": 1.58, "spin_orbit_coupling_included": true, "bare_ionisation_energy_eV": 3.51, "bare_electron_affinity_eV": 0.93}, "film": {"formula": "NbB2", "space_group": "P6/mmm", "lattice_lengths_A": [3.098, 3.098, 3.32], "face": "(10-11)", "cells_in_the_ending": 1, "outer_planes_before_relaxing": "B, Nb at 0.3 Å, B at 0.7 Å, B at 2.1 Å", "on_the_relaxed_bare_face": "each element's outermost atom lies at a depth of 0.0 Å for B and 0.4 Å for Nb", "note": "The lattice lengths are the unstrained crystal's, and the bare levels the strained film's.", "bare_work_function_eV": 4.42}, "fit": "5 cells of NbB₂(10-11) on 2 of BaCu₂O₂(101), with [01-1-1] along [1-1-1], in 65.6 Å² and 170 atoms; the film is strained by +2.0% and −2.7% in the plane and +0.4% along its normal", "values": {"electron_barrier_eV": 0.41, "hole_barrier_eV": 2.18, "work_of_separation_J_per_m2": 1.1, "shortest_distance_across_A": 1.85, "interface_dipole_eV": 3.08}, "standard_errors": {}, "definitions": {"electron_barrier_eV": "The substrate's conduction edge less the Fermi level.", "hole_barrier_eV": "The Fermi level less the substrate's valence edge.", "work_of_separation_J_per_m2": "The energy to part the interface into two relaxed slabs, with the film still strained.", "shortest_distance_across_A": "The shortest distance between an atom of the substrate and one of the film.", "interface_dipole_eV": "How far joining raises the film's levels against the substrate's, from where a common vacuum level puts them."}, "search": ["the learned potential PET-MAD, with D3's dispersion, relaxed 32 placings, and has a work of separation of 1.27 J/m² for this one", "BaCu₂O₂(101) is made neutral by a partly filled outer plane, and ends, before relaxing and in 2 cells of its face, in Cu, Ba₂O₂ at 0.6 Å, O₂ at 1.9 Å, Cu₆ at 2.5 Å", "NbB₂ ends, before relaxing and in one cell of its face, in B, Nb at 0.3 Å, B at 0.7 Å, B at 2.1 Å"], "other_endings": [], "bonding": "shortest distance across 1.85 Å (Nb–O, the film's atom first); contacts within 1.17 times their covalent radii and 0.7 Å of both atoms' shortest: Nb–O 3.0 per nm² at 1.85–2.26 Å, B–Cu 1.5 per nm² at 2.04 Å, B–Ba 7.6 per nm² at 2.90–3.43 Å, Nb–Ba 3.0 per nm² at 2.97–3.55 Å", "structure": {"cell_A": [[2.846, 5.765, 0.0], [-8.539, 5.765, 0.0], [0.0, 0.0, 46.08]], "symbols": "Cu Ba Ba O O O O Cu Cu Cu Cu Cu Cu O O O O Ba Ba Cu Cu Ba Ba O O O O Cu Cu Cu Cu Cu Cu O O O O Ba Ba Cu Cu Ba Ba O O O O Cu Cu Cu Cu Cu Cu O O O O Ba Ba Cu Cu Ba Ba O O O O Cu Cu Cu Cu Cu Cu O O O O Ba Ba Cu B Nb B B Nb B B Nb B B Nb B B Nb B B Nb B B Nb B B Nb B B Nb B B Nb B B Nb B B Nb B B Nb B B Nb B B Nb B B Nb B B Nb B B Nb B B Nb B B Nb B B Nb B B Nb B B Nb B B Nb B B Nb B B Nb B B Nb B B Nb B B Nb B B Nb B", "substrate_atoms": 80, "positions_from_the_learned_potential_A": [[-2.84, 8.91, 7.65], [-2.5, 4.84, 7.08], [-5.91, 10.61, 7.16], [-5.98, 4.91, 7.25], [-0.03, 4.95, 7.34], [-5.69, 8.65, 8.77], [-2.84, 2.94, 8.72], [-7.07, 7.49, 9.01], [-4.31, 7.46, 8.91], [-5.76, 5.1, 9.07], [-1.36, 7.51, 8.88], [-1.47, 1.78, 9.01], [0.0, 4.84, 9.12], [-2.81, 6.43, 9.18], [-0.03, 0.7, 9.25], [-5.65, 4.62, 10.88], [0.01, 4.59, 10.93], [-5.67, 10.25, 10.9], [-2.86, 4.48, 10.89], [-5.68, 6.3, 11.54], [0.01, 6.29, 11.57], [-2.85, 8.09, 12.15], [0.0, 2.32, 12.15], [-5.69, 8.0, 12.2], [-2.85, 2.23, 12.2], [-0.0, 0.05, 13.43], [-2.85, 5.82, 13.43], [1.42, 4.82, 14.0], [-7.12, 4.82, 14.0], [-5.69, 7.7, 14.0], [-4.27, 4.82, 14.0], [-1.42, 4.82, 14.0], [-2.85, 1.94, 14.0], [-2.85, 9.58, 14.57], [0.0, 3.82, 14.57], [-5.69, 7.4, 15.81], [0.0, 7.4, 15.81], [0.0, 1.55, 15.86], [-2.85, 7.31, 15.86], [-5.69, 9.11, 16.48], [-2.85, 3.34, 16.48], [-5.69, 5.13, 17.1], [0.0, 5.13, 17.1], [-5.69, 10.81, 17.15], [-2.85, 5.04, 17.15], [-0.0, 2.86, 18.39], [-2.85, 8.63, 18.39], [-1.42, 1.86, 18.95], [-7.12, 7.63, 18.95], [-5.69, 10.51, 18.95], [-4.27, 7.63, 18.95], [-1.42, 7.63, 18.95], [-2.85, 4.75, 18.95], [-5.69, 6.63, 19.52], [0.0, 6.63, 19.52], [-5.7, 10.31, 20.76], [-2.84, 4.55, 20.78], [0.01, 4.34, 20.81], [-5.68, 4.36, 20.8], [0.0, 0.42, 21.58], [-2.82, 6.19, 21.64], [-5.69, 7.98, 21.9], [-2.8, 2.21, 21.98], [-0.01, 2.04, 22.44], [-2.78, 7.91, 22.31], [-0.02, 5.67, 23.24], [-5.63, 5.84, 23.29], [-1.46, 4.76, 23.87], [1.51, 4.78, 23.73], [0.18, 1.29, 24.14], [-7.05, 4.79, 23.81], [-4.19, 4.86, 23.78], [-2.67, 8.23, 24.13], [-5.63, 9.45, 24.08], [-2.87, 3.75, 24.43], [-8.03, 6.55, 25.92], [-2.42, 8.26, 25.98], [0.06, 7.11, 25.52], [-5.4, 7.45, 25.46], [-3.74, 4.31, 26.13], [-1.66, 2.13, 39.0], [-0.82, 4.4, 38.6], [-0.02, 2.11, 38.58], [0.34, 1.08, 36.96], [-1.69, 2.23, 36.6], [1.96, 5.72, 36.27], [-0.52, 3.5, 34.87], [0.29, 1.22, 34.52], [-1.76, 2.41, 34.17], [-1.39, 1.34, 32.78], [-0.59, 3.68, 32.43], [0.22, 1.4, 32.07], [-2.27, 3.79, 30.69], [-1.46, 1.52, 30.35], [-0.65, 3.83, 30.02], [-0.27, 2.82, 28.44], [-2.31, 3.96, 28.38], [-1.52, 1.69, 28.02], [1.18, 3.28, 39.0], [2.02, 5.56, 38.6], [-5.72, 9.03, 38.58], [-5.35, 7.99, 36.96], [1.15, 3.39, 36.6], [-6.58, 6.88, 36.27], [-6.21, 10.41, 34.87], [-5.41, 8.13, 34.52], [1.08, 3.56, 34.17], [-7.08, 8.26, 32.78], [2.27, 4.84, 32.42], [-5.48, 8.32, 32.08], [0.6, 4.95, 30.7], [-7.15, 8.44, 30.36], [2.22, 5.02, 29.97], [-5.97, 9.76, 28.43], [0.51, 5.11, 28.41], [1.36, 2.87, 27.98], [-4.51, 10.2, 39.0], [-6.51, 6.71, 38.6], [-5.72, 4.42, 38.58], [-2.5, 9.15, 36.96], [-4.54, 10.31, 36.6], [-3.74, 8.03, 36.27], [-6.21, 5.8, 34.87], [-2.56, 9.29, 34.52], [-4.61, 10.48, 34.17], [-4.23, 9.41, 32.78], [-6.28, 5.98, 32.42], [-5.47, 3.71, 32.07], [-7.95, 6.11, 30.65], [-4.29, 9.58, 30.36], [-6.38, 6.14, 29.95], [-6.0, 5.12, 28.43], [-8.04, 6.36, 27.8], [-4.36, 9.74, 27.98], [-4.51, 5.59, 39.0], [-3.67, 7.86, 38.6], [-2.87, 5.57, 38.58], [-2.5, 4.53, 36.96], [-4.54, 5.69, 36.6], [-3.74, 3.42, 36.27], [-3.36, 6.96, 34.87], [-2.56, 4.68, 34.52], [-4.61, 5.86, 34.17], [-4.23, 4.8, 32.78], [-3.43, 7.14, 32.42], [-2.64, 4.86, 32.08], [-5.1, 7.25, 30.7], [-4.31, 4.98, 30.3], [-3.47, 7.31, 29.97], [-3.12, 6.28, 28.47], [-5.18, 7.46, 28.44], [-4.35, 5.21, 27.84], [-1.66, 6.74, 39.0], [-3.67, 3.25, 38.6], [-0.02, 6.73, 38.58], [0.34, 5.69, 36.96], [-1.69, 6.85, 36.6], [-0.89, 4.57, 36.27], [-3.36, 2.34, 34.87], [0.29, 5.83, 34.52], [-1.76, 7.02, 34.17], [-1.39, 5.95, 32.78], [-3.44, 2.52, 32.42], [0.22, 6.02, 32.09], [-2.26, 8.41, 30.65], [-1.45, 6.11, 30.38], [-3.53, 2.69, 29.95], [-0.3, 7.41, 28.5], [-2.38, 8.56, 27.94], [-1.48, 6.22, 28.01]], "relaxed_positions_A": [[-2.84, 8.91, 7.65], [-2.5, 4.84, 7.08], [-5.91, 10.61, 7.16], [-5.98, 4.91, 7.25], [-0.03, 4.95, 7.34], [-5.69, 8.65, 8.77], [-2.84, 2.94, 8.72], [-7.07, 7.49, 9.01], [-4.31, 7.46, 8.91], [-5.76, 5.1, 9.07], [-1.36, 7.51, 8.88], [-1.47, 1.78, 9.01], [0.0, 4.84, 9.12], [-2.81, 6.43, 9.18], [-0.03, 0.7, 9.25], [-5.65, 4.62, 10.88], [0.01, 4.59, 10.93], [-5.67, 10.25, 10.9], [-2.86, 4.48, 10.89], [-5.68, 6.3, 11.54], [0.01, 6.29, 11.57], [-2.85, 8.09, 12.15], [0.0, 2.32, 12.15], [-5.69, 8.0, 12.2], [-2.85, 2.23, 12.2], [0.0, 0.05, 13.43], [-2.85, 5.82, 13.43], [1.42, 4.82, 14.0], [-7.12, 4.82, 14.0], [-5.69, 7.7, 14.0], [-4.27, 4.82, 14.0], [-1.42, 4.82, 14.0], [-2.85, 1.94, 14.0], [-2.85, 9.58, 14.57], [0.0, 3.82, 14.57], [-5.69, 7.4, 15.81], [0.0, 7.4, 15.81], [0.0, 1.55, 15.86], [-2.85, 7.31, 15.86], [-5.69, 9.11, 16.48], [-2.85, 3.34, 16.48], [-5.69, 5.13, 17.1], [0.0, 5.13, 17.1], [-5.69, 10.81, 17.15], [-2.85, 5.04, 17.15], [0.0, 2.86, 18.39], [-2.85, 8.63, 18.39], [-1.42, 1.86, 18.95], [-7.12, 7.63, 18.95], [-5.69, 10.51, 18.95], [-4.27, 7.63, 18.95], [-1.42, 7.63, 18.95], [-2.85, 4.75, 18.95], [-5.69, 6.63, 19.52], [0.0, 6.63, 19.52], [-5.69, 10.31, 20.75], [-2.84, 4.53, 20.77], [0.0, 4.32, 20.83], [-5.67, 4.37, 20.84], [0.02, 0.42, 21.56], [-2.8, 6.18, 21.59], [-5.67, 7.99, 21.92], [-2.78, 2.18, 22.01], [0.01, 2.04, 22.4], [-2.74, 7.9, 22.24], [-0.03, 5.61, 23.24], [-5.55, 5.87, 23.32], [-1.44, 4.66, 23.88], [1.53, 4.77, 23.72], [0.21, 1.33, 24.1], [-6.99, 4.83, 23.79], [-4.15, 4.84, 23.81], [-2.62, 8.29, 24.05], [-5.58, 9.49, 24.06], [-2.87, 3.68, 24.42], [-7.99, 6.54, 25.84], [-2.43, 8.3, 25.91], [-0.09, 7.05, 25.53], [-5.16, 7.54, 25.5], [-3.96, 4.15, 26.17], [-1.71, 2.16, 39.03], [-0.87, 4.44, 38.64], [-0.07, 2.15, 38.61], [0.29, 1.11, 36.99], [-1.74, 2.27, 36.63], [1.91, 5.76, 36.3], [-0.57, 3.53, 34.9], [0.24, 1.25, 34.55], [-1.81, 2.44, 34.2], [-1.43, 1.37, 32.81], [-0.63, 3.71, 32.47], [0.18, 1.42, 32.1], [-2.29, 3.81, 30.69], [-1.48, 1.52, 30.38], [-0.66, 3.82, 30.04], [-0.29, 2.79, 28.43], [-2.34, 3.95, 28.38], [-1.52, 1.65, 28.03], [1.13, 3.31, 39.03], [1.98, 5.59, 38.64], [-5.76, 9.07, 38.61], [-5.4, 8.03, 36.99], [1.11, 3.42, 36.63], [-6.63, 6.91, 36.3], [-6.26, 10.45, 34.9], [-5.45, 8.17, 34.55], [1.04, 3.59, 34.2], [-7.13, 8.29, 32.81], [2.22, 4.83, 32.47], [-5.52, 8.33, 32.12], [0.57, 4.95, 30.72], [-7.17, 8.43, 30.41], [2.2, 5.02, 30.0], [-5.99, 9.77, 28.39], [0.51, 5.09, 28.43], [1.35, 2.84, 28.0], [-4.56, 10.23, 39.03], [-6.56, 6.74, 38.64], [-5.76, 4.45, 38.61], [-2.55, 9.18, 36.99], [-4.59, 10.34, 36.63], [-3.78, 8.06, 36.3], [-6.26, 5.84, 34.9], [-2.61, 9.32, 34.55], [-4.66, 10.51, 34.2], [-4.28, 9.45, 32.81], [-6.32, 6.01, 32.47], [-5.51, 3.73, 32.1], [-7.99, 6.12, 30.67], [-4.31, 9.58, 30.39], [-6.4, 6.14, 29.99], [-6.03, 5.14, 28.43], [-8.04, 6.35, 27.68], [-4.38, 9.76, 28.0], [-4.56, 5.62, 39.03], [-3.72, 7.9, 38.64], [-2.92, 5.61, 38.61], [-2.55, 4.57, 36.99], [-4.59, 5.73, 36.63], [-3.78, 3.45, 36.3], [-3.41, 6.99, 34.9], [-2.61, 4.71, 34.55], [-4.66, 5.9, 34.2], [-4.28, 4.83, 32.81], [-3.47, 7.16, 32.47], [-2.68, 4.88, 32.09], [-5.14, 7.25, 30.73], [-4.35, 4.97, 30.31], [-3.51, 7.3, 30.01], [-3.15, 6.28, 28.45], [-5.22, 7.44, 28.46], [-4.38, 5.19, 27.88], [-1.71, 6.77, 39.03], [-3.72, 3.28, 38.64], [-0.07, 6.76, 38.61], [0.29, 5.72, 36.99], [-1.74, 6.88, 36.63], [-0.94, 4.6, 36.3], [-3.41, 2.38, 34.9], [0.24, 5.86, 34.55], [-1.81, 7.05, 34.2], [-1.43, 5.99, 32.81], [-3.46, 2.55, 32.45], [0.18, 6.03, 32.11], [-2.28, 8.43, 30.67], [-1.48, 6.13, 30.39], [-3.54, 2.7, 29.97], [-0.3, 7.39, 28.5], [-2.38, 8.53, 28.17], [-1.5, 6.23, 28.03]], "largest_force_eV_per_A": 0.024}, "notes_on_the_results": {"warnings": ["BaCu₂O₂'s bare levels, and so the dipole, are those of its partly filled plane, and may be far from a real surface's. So may the line-up, where the crystals hardly bond.", "The joined cell has rearranged, moving an atom of Cu in BaCu₂O₂ by 2.0 Å, and another search could end elsewhere."]}, "run_times": ["structure search with the learned potential PET-MAD and D3 (170 atoms): 318 s on 16 vCPUs (AMD EPYC).", "r²SCAN+rVV10 potentials and edges of a bulk crystal in our DFT code (10 atoms): 6 s on 16 vCPUs (AMD EPYC).", "HSE06 band edges of a bulk crystal in our DFT code (10 atoms): 7 s on 16 vCPUs (AMD EPYC).", "r²SCAN+rVV10 relaxation of a slab in our DFT code, 3 runs (80 to 170 atoms): 86 to 1,233 s each on 16 vCPUs (AMD EPYC).", "r²SCAN+rVV10 single point of a slab in our DFT code (170 atoms): 252 s on 60 vCPUs (Intel Xeon).", "r²SCAN+rVV10 single point of a slab in our DFT code, 2 runs (80 to 90 atoms): 56 to 143 s each on 16 vCPUs (AMD EPYC)."]}